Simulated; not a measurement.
{"material": "amorphous Ge₂₁Si₅Te₇₄", "family": "chalcogenide glasses", "design": {"Ge": 21, "As": 0, "Sb": 0, "Si": 5, "Ga": 0, "chalcogens": {"Te": 100}}, "nominal_atomic_percent": {"Ge": 21, "Si": 5, "Te": 74.0}, "method": "One small cell of this glass, which a learned potential quenched from the melt. r²SCAN-D3 in the DFT code relaxed the atoms without spin, in a cell whose volume the potential had set, and HSE06 was run on the result. A gap lies between a cell's highest filled and lowest empty levels at Γ. The gap without tail states leaves about four orbitals per hundred atoms out of each band. The formation energy is from the elements' crystals, with no correction. The quench is many orders of magnitude faster than any real melt's, and the glass has no hydrogen or pores, so a deposited film may be denser or lighter. This composition may crystallise or unmix when it is really melted. In tests r²SCAN-D3 lowered the potential's resting cells by 20 to 75 meV/atom, so the potential's structures are approximate.", "check_against_measurements": "None of these values has been checked against measurements.", "atoms_in_the_cell": {"Ge": 17, "Si": 4, "Te": 60}, "shows_crystalline_order": false, "formation_energy_ev_per_atom": 0.06, "r2scan_gap_ev": 0.551, "r2scan_gap_without_tail_states_ev": 1.027, "hse06_gap_ev": 0.826, "hse06_gap_without_tail_states_ev": 1.376, "relaxation": {"converged": true, "steps": 22, "energy_change_ev": -2.438, "largest_force_left_ev_per_angstrom": 0.041}, "structure_from_the_learned_potential": {"cubic_cell_side_angstrom": 14.232, "positions_angstrom": {"Ge": [[4.415, 6.645, 12.723], [4.122, 1.336, 7.941], [13.213, 0.233, 9.646], [6.181, 11.123, 12.937], [9.299, 12.287, 1.227], [1.869, 13.337, 6.117], [2.531, 9.778, 13.534], [12.628, 4.42, 1.009], [9.749, 6.633, 6.119], [1.414, 5.729, 14.189], [4.212, 13.288, 5.052], [0.945, 5.245, 3.803], [4.128, 3.401, 4.745], [2.669, 11.87, 8.134], [9.657, 7.69, 9.802], [10.161, 9.973, 12.672], [0.493, 6.885, 7.306]], "Si": [[3.817, 9.104, 1.209], [7.928, 4.441, 3.908], [2.151, 12.095, 2.372], [13.489, 10.695, 8.072]], "Te": [[0.078, 1.293, 13.347], [2.531, 4.362, 10.248], [13.172, 13.109, 7.317], [10.083, 4.731, 0.703], [7.51, 2.369, 2.539], [9.624, 9.679, 0.958], [0.089, 9.262, 6.167], [7.273, 3.285, 12.402], [2.597, 9.773, 3.29], [9.823, 1.037, 6.755], [3.524, 4.034, 12.838], [1.059, 7.863, 12.557], [13.706, 6.604, 9.672], [3.979, 6.598, 1.242], [13.747, 6.637, 2.022], [11.097, 10.201, 8.888], [1.552, 2.984, 2.607], [8.142, 10.74, 11.209], [1.218, 0.342, 11.035], [6.484, 4.406, 5.994], [10.254, 4.394, 4.817], [1.75, 1.62, 6.941], [11.747, 13.148, 1.429], [3.246, 6.388, 4.526], [1.017, 10.697, 9.844], [0.409, 13.138, 3.847], [4.173, 10.205, 11.553], [7.775, 6.47, 2.408], [6.647, 8.379, 4.093], [9.956, 2.331, 9.398], [10.716, 14.119, 3.923], [4.203, 13.531, 2.461], [1.281, 11.974, 0.001], [7.223, 6.592, 9.923], [8.416, 14.098, 13.718], [4.95, 3.427, 9.261], [7.2, 7.336, 6.745], [11.162, 13.736, 11.119], [3.027, 6.249, 7.343], [12.779, 2.726, 9.04], [13.063, 2.426, 2.621], [10.04, 3.41, 12.389], [12.25, 11.595, 12.444], [8.414, 13.235, 7.967], [13.634, 3.992, 12.803], [9.861, 10.602, 6.403], [7.156, 6.116, 12.775], [7.427, 0.787, 9.886], [8.358, 12.67, 3.649], [4.923, 3.214, 2.149], [10.901, 7.558, 12.098], [4.403, 13.404, 9.394], [4.12, 9.847, 7.311], [5.801, 11.297, 5.716], [11.105, 6.031, 8.325], [5.741, 13.672, 13.351], [6.197, 9.918, 1.081], [10.817, 8.572, 4.772], [5.685, 1.107, 5.806], [13.659, 4.939, 5.887]]}}, "structure_relaxed_by_dft": {"cubic_cell_side_angstrom": 14.232, "positions_angstrom": {"Ge": [[3.849, 6.106, 12.202], [4.37, 1.17, 8.061], [13.005, 14.225, 9.691], [6.047, 10.905, 12.654], [9.413, 12.15, 1.342], [2.324, 13.245, 6.167], [2.483, 10.139, 13.456], [12.559, 4.081, 1.145], [9.854, 6.879, 6.341], [0.839, 6.429, 13.827], [4.689, 13.129, 5.266], [0.855, 5.187, 4.004], [4.056, 3.204, 4.965], [2.79, 11.917, 8.25], [9.783, 7.556, 9.703], [10.106, 9.903, 12.698], [0.473, 7.273, 7.229]], "Si": [[3.713, 9.05, 0.934], [7.837, 4.631, 3.84], [2.695, 12.175, 2.419], [13.548, 10.861, 7.776]], "Te": [[14.142, 0.956, 13.352], [2.612, 4.108, 9.965], [13.089, 13.291, 7.212], [10.08, 4.798, 0.938], [7.519, 2.373, 2.782], [9.68, 9.586, 0.987], [0.222, 9.523, 5.837], [6.93, 3.244, 13.051], [2.566, 9.744, 3.03], [9.781, 1.793, 6.653], [3.131, 3.583, 12.671], [0.198, 9.007, 13.299], [13.976, 7.459, 9.716], [3.34, 6.556, 0.753], [13.679, 6.363, 2.025], [11.329, 9.962, 8.589], [1.473, 2.808, 3.082], [8.107, 10.537, 11.083], [1.086, 0.261, 10.998], [6.455, 4.677, 5.99], [10.225, 4.877, 4.516], [1.968, 1.429, 7.128], [11.77, 13.249, 1.237], [3.09, 6.459, 4.469], [0.935, 10.686, 9.684], [0.902, 13.117, 3.959], [3.998, 9.977, 11.319], [7.027, 6.397, 2.214], [6.506, 8.644, 3.858], [10.132, 2.971, 9.103], [10.838, 0.147, 3.765], [5.053, 13.037, 2.71], [2.182, 12.65, 14.204], [7.539, 5.865, 9.752], [8.462, 13.763, 13.73], [5.183, 3.301, 9.265], [7.047, 7.415, 6.288], [10.866, 13.67, 11.12], [2.904, 6.264, 7.244], [12.887, 2.593, 9.432], [12.93, 2.368, 3.109], [9.756, 3.271, 12.84], [12.079, 11.759, 12.664], [8.664, 13.644, 7.736], [13.109, 3.516, 12.82], [10.144, 10.739, 6.205], [6.732, 5.935, 12.379], [7.459, 0.714, 9.825], [8.567, 12.696, 3.745], [4.814, 2.953, 2.387], [10.885, 7.517, 12.143], [4.771, 13.289, 9.518], [3.99, 9.82, 7.254], [6.186, 11.264, 6.419], [11.805, 5.767, 9.108], [5.748, 13.401, 13.446], [6.193, 9.448, 0.622], [10.687, 8.601, 4.556], [5.897, 1.179, 5.906], [13.467, 5.233, 6.098]]}}, "run_times": ["a learned potential's quench at 0.5 K/ps in LAMMPS, 4 melts to a run, 4 runs (400 atoms): 5,563 to 5,951 s each on 4 vCPUs (AMD EPYC).", "a learned potential's quench of 6 small cells in LAMMPS (81 atoms): 162 s on 4 vCPUs (AMD EPYC).", "r²SCAN-D3 relaxation, 6 runs (80 to 81 atoms): 363 to 469 s each on 16 vCPUs (Intel Xeon).", "r²SCAN-D3 single point, 6 runs (80 to 81 atoms): 15 to 30 s each on 16 vCPUs (Intel Xeon).", "HSE06 single point, 6 runs (80 to 81 atoms): 40 to 90 s each on 16 vCPUs (Intel Xeon)."]}